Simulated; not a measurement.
{"series": "W clusters on bare cubic TaN(100), distorted", "what_changes": "the number of atoms", "about": "These values are gathered from the members' own records, and the series may have further members that aren't given here. A pair of members is compared in the methods that have both. The methods disagree on it if two put it in opposite orders, each by more than any stated margin, and it's otherwise too close to tell if one is within that margin. Signs are counted likewise. A percentage is null where the mean size is within the margin. Agreement between methods doesn't show that they're right.", "quantities": [{"quantity": "binding of the last atom, against a lone adatom, in eV", "methods_and_checks": ["Slab DFT in our DFT code, on the lowest flat and heaped clusters that a search with learned potentials and DFT found. Each semilocal method relaxed those, and any hybrid's or VASP's values are single points. A positive binding is a gain. One that breaks or much stretches a bond of the slab counts as reacted, and is used only where no other was found, or where most clusters react. A cluster is heaped if an atom sits on top of others, or stands over 1.2 Å above one and clearly further from the slab, so an upright one counts. Any other is called flat, and can be tilted, puckered or even three-dimensional. Either may be a saddle. This method missed our own marks against measurements. In r²SCAN+rVV10, dimers' binding on metals had a median error of 47% (0.09 eV; always guessing the measured median gives 34%), too strong in 6 of 14, with the right sign in 10 of 11 changes over 0.1 eV. Lone atoms' binding, nearly all on metals, had a median error of 26% (0.53 eV; always guessing the measured median gives 15%), too strong in 21 of 26, with the right sign in 48 of 62 changes over 0.1 eV. Whether the flat cluster of six is the lower gave the observed wetting in 50 of 59 pairs, and wrongly said 'wets' in 9 and 'does not wet' in 0, while guessing that metals alone are wetted gets 50. No nitride, silica or passivated face was among these. The search can miss a form's lowest cluster, and the slab, its mesh or a sheet's cell can be too small. A search of twice the effort from another seed, on 25 random pairs whose surface mostly stays intact, ended over 0.1 eV lower for 8 of 129 structures and as much higher for 1 (by at most 1.2 eV, or 11% of that one's binding against free atoms). It found 6 forms that the first hadn't, and missed 3. With a denser mesh (and a metal one layer thicker) or a wider sheet, the binding per atom of 12 clusters of four against free atoms moved by at most 0.09 eV (2%). Heaped less flat moved by at most 0.11 eV (10% of its mean size), but for one case whose new search missed the lowest heap, by 2.0 eV."], "members": [{"member": "2 atoms", "note": "A reacted structure lies 0.6 eV lower in PBEsol. Its own record lists doubts.", "PBEsol": 2.14, "r²SCAN+rVV10": 1.96, "RPBE": 1.85}, {"member": "3 atoms", "note": "A reacted structure lies 0.6 eV lower in PBEsol. Its own record lists doubts.", "PBEsol": 2.08, "r²SCAN+rVV10": 2.07, "RPBE": 1.92}, {"member": "4 atoms", "note": "A reacted structure lies 0.7 eV lower in PBEsol. Its own record lists doubts.", "PBEsol": 3.15, "r²SCAN+rVV10": 3.12, "RPBE": 2.97}, {"member": "5 atoms", "note": "A reacted structure lies 0.8 eV lower in PBEsol. Its own record lists doubts.", "PBEsol": 2.58, "r²SCAN+rVV10": 2.52, "RPBE": 2.65}, {"member": "6 atoms", "note": "A reacted structure lies 1.7 eV lower in PBEsol. Its own record lists doubts.", "PBEsol": 1.98}], "agreement": {"margin": 0.05, "all methods": {"on_each_member's_sign": {"agree": 4, "disagree": 0}, "on_each_pair's_order": {"agree": 5, "disagree": 1}}, "r²SCAN+rVV10 against PBEsol": {"on_each_member's_sign": {"agree": 4, "disagree": 0}, "on_each_pair's_order": {"agree": 5, "disagree": 1}, "mean_difference": -0.07, "mean_absolute_difference_as_percent_of_the_mean_size": 2.8, "mean_absolute_difference_in_changes_between_members_as_percent_of_their_mean_size": 14.8}, "RPBE against PBEsol": {"on_each_member's_sign": {"agree": 4, "disagree": 0}, "on_each_pair's_order": {"agree": 5, "disagree": 1}, "mean_difference": -0.14, "mean_absolute_difference_as_percent_of_the_mean_size": 7.0, "mean_absolute_difference_in_changes_between_members_as_percent_of_their_mean_size": 30.1}}}, {"quantity": "energy per atom over the bulk metal, in eV", "methods_and_checks": ["Slab DFT in our DFT code, on the lowest flat and heaped clusters that a search with learned potentials and DFT found. Each semilocal method relaxed those, and any hybrid's or VASP's values are single points. A positive binding is a gain. One that breaks or much stretches a bond of the slab counts as reacted, and is used only where no other was found, or where most clusters react. A cluster is heaped if an atom sits on top of others, or stands over 1.2 Å above one and clearly further from the slab, so an upright one counts. Any other is called flat, and can be tilted, puckered or even three-dimensional. Either may be a saddle. This method missed our own marks against measurements. In r²SCAN+rVV10, dimers' binding on metals had a median error of 47% (0.09 eV; always guessing the measured median gives 34%), too strong in 6 of 14, with the right sign in 10 of 11 changes over 0.1 eV. Lone atoms' binding, nearly all on metals, had a median error of 26% (0.53 eV; always guessing the measured median gives 15%), too strong in 21 of 26, with the right sign in 48 of 62 changes over 0.1 eV. Whether the flat cluster of six is the lower gave the observed wetting in 50 of 59 pairs, and wrongly said 'wets' in 9 and 'does not wet' in 0, while guessing that metals alone are wetted gets 50. No nitride, silica or passivated face was among these. The search can miss a form's lowest cluster, and the slab, its mesh or a sheet's cell can be too small. A search of twice the effort from another seed, on 25 random pairs whose surface mostly stays intact, ended over 0.1 eV lower for 8 of 129 structures and as much higher for 1 (by at most 1.2 eV, or 11% of that one's binding against free atoms). It found 6 forms that the first hadn't, and missed 3. With a denser mesh (and a metal one layer thicker) or a wider sheet, the binding per atom of 12 clusters of four against free atoms moved by at most 0.09 eV (2%). Heaped less flat moved by at most 0.11 eV (10% of its mean size), but for one case whose new search missed the lowest heap, by 2.0 eV."], "members": [{"member": "2 atoms", "note": "A reacted structure lies 0.6 eV lower in PBEsol. Its own record lists doubts.", "PBEsol": 3.0, "r²SCAN+rVV10": 3.17, "RPBE": 3.0}, {"member": "3 atoms", "note": "A reacted structure lies 0.6 eV lower in PBEsol. Its own record lists doubts.", "PBEsol": 2.66, "r²SCAN+rVV10": 2.81, "RPBE": 2.67}, {"member": "4 atoms", "note": "A reacted structure lies 0.7 eV lower in PBEsol. Its own record lists doubts.", "PBEsol": 2.23, "r²SCAN+rVV10": 2.36, "RPBE": 2.24}, {"member": "5 atoms", "note": "A reacted structure lies 0.8 eV lower in PBEsol. Its own record lists doubts.", "PBEsol": 2.08, "r²SCAN+rVV10": 2.22, "RPBE": 2.05}, {"member": "6 atoms", "note": "A reacted structure lies 1.7 eV lower in PBEsol. Its own record lists doubts.", "PBEsol": 2.08}], "agreement": {"margin": 0.04, "all methods": {"on_each_member's_sign": {"agree": 4, "disagree": 0}, "on_each_pair's_order": {"agree": 6, "disagree": 0}}, "r²SCAN+rVV10 against PBEsol": {"on_each_member's_sign": {"agree": 4, "disagree": 0}, "on_each_pair's_order": {"agree": 6, "disagree": 0}, "mean_difference": 0.147, "mean_absolute_difference_as_percent_of_the_mean_size": 5.9, "mean_absolute_difference_in_changes_between_members_as_percent_of_their_mean_size": 4.1}, "RPBE against PBEsol": {"on_each_member's_sign": {"agree": 4, "disagree": 0}, "on_each_pair's_order": {"agree": 6, "disagree": 0}, "mean_difference": -0.0025, "mean_absolute_difference_as_percent_of_the_mean_size": 0.5, "mean_absolute_difference_in_changes_between_members_as_percent_of_their_mean_size": 4.1}}}, {"quantity": "heaped less flat, for the whole cluster (positive if flat is lower), in eV", "methods_and_checks": ["Slab DFT in our DFT code, on the lowest flat and heaped clusters that a search with learned potentials and DFT found. Each semilocal method relaxed those, and any hybrid's or VASP's values are single points. A positive binding is a gain. One that breaks or much stretches a bond of the slab counts as reacted, and is used only where no other was found, or where most clusters react. A cluster is heaped if an atom sits on top of others, or stands over 1.2 Å above one and clearly further from the slab, so an upright one counts. Any other is called flat, and can be tilted, puckered or even three-dimensional. Either may be a saddle. This method missed our own marks against measurements. In r²SCAN+rVV10, dimers' binding on metals had a median error of 47% (0.09 eV; always guessing the measured median gives 34%), too strong in 6 of 14, with the right sign in 10 of 11 changes over 0.1 eV. Lone atoms' binding, nearly all on metals, had a median error of 26% (0.53 eV; always guessing the measured median gives 15%), too strong in 21 of 26, with the right sign in 48 of 62 changes over 0.1 eV. Whether the flat cluster of six is the lower gave the observed wetting in 50 of 59 pairs, and wrongly said 'wets' in 9 and 'does not wet' in 0, while guessing that metals alone are wetted gets 50. No nitride, silica or passivated face was among these. The search can miss a form's lowest cluster, and the slab, its mesh or a sheet's cell can be too small. A search of twice the effort from another seed, on 25 random pairs whose surface mostly stays intact, ended over 0.1 eV lower for 8 of 129 structures and as much higher for 1 (by at most 1.2 eV, or 11% of that one's binding against free atoms). It found 6 forms that the first hadn't, and missed 3. With a denser mesh (and a metal one layer thicker) or a wider sheet, the binding per atom of 12 clusters of four against free atoms moved by at most 0.09 eV (2%). Heaped less flat moved by at most 0.11 eV (10% of its mean size), but for one case whose new search missed the lowest heap, by 2.0 eV."], "members": [{"member": "4 atoms", "note": "A reacted structure lies 0.7 eV lower in PBEsol. Its own record lists doubts.", "PBEsol": 1.87, "r²SCAN+rVV10": 1.81, "RPBE": 1.29}, {"member": "5 atoms", "note": "A reacted structure lies 0.8 eV lower in PBEsol. Its own record lists doubts.", "PBEsol": -0.76, "r²SCAN+rVV10": -0.6, "RPBE": -0.91}, {"member": "6 atoms", "note": "A reacted structure lies 1.7 eV lower in PBEsol. Its own record lists doubts.", "PBEsol": 0.04}], "agreement": {"margin": 0.05, "all methods": {"on_each_member's_sign": {"agree": 2, "disagree": 0}, "on_each_pair's_order": {"agree": 1, "disagree": 0}}, "r²SCAN+rVV10 against PBEsol": {"on_each_member's_sign": {"agree": 2, "disagree": 0}, "on_each_pair's_order": {"agree": 1, "disagree": 0}, "mean_difference": 0.05, "mean_absolute_difference_as_percent_of_the_mean_size": 8.4, "mean_absolute_difference_in_changes_between_members_as_percent_of_their_mean_size": 8.4}, "RPBE against PBEsol": {"on_each_member's_sign": {"agree": 2, "disagree": 0}, "on_each_pair's_order": {"agree": 1, "disagree": 0}, "mean_difference": -0.365, "mean_absolute_difference_as_percent_of_the_mean_size": 27.8, "mean_absolute_difference_in_changes_between_members_as_percent_of_their_mean_size": 16.3}}}]}